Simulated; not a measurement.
{"material": "I4/mmm Bi₂O₂Se(112) on Cm ScAl₃N₄(010) [wurtzite (11-20)]", "family": "junctions of semiconductors and insulators", "design": {"substrate": "ScAl3N4", "film": "Bi2O2Se", "fit": 1}, "method": "One abrupt interface between two stoichiometric slabs in vacuum, at 0 K, with the film strained to the substrate. Indices are on the axes of each space group's standard setting. Each crystal was relaxed beforehand in r²SCAN+rVV10 in VASP. The learned potential PET-MAD ranked its faces and endings, and with D3 chose the arrangement, and but for magnetic metals and some other magnets set the film's thinning and inner displacements and each slab's far face, which DFT holds as they are. r²SCAN+rVV10 in our DFT code (PAW, 480 eV, dipole correction) relaxed up to 6 Å on each side of the interface, and the same atoms of each slab alone, for up to three pairs of endings. The values are those of the pair with the highest work of separation less the cost of its two cuts, which is the potential's less what the bare slabs gain in DFT. Band edges are those of the unstrained bulk crystals in HSE06, plus any spin–orbit shift, lined up by the atoms' potentials in each slab's middle, and followed to the interface along any field there. The spin–orbit shifts of Bi₂O₂Se are HSE06's own, on that build. They're how far the whole zone's edges move, against the mean potential, when the coupling is turned on.", "check_against_measurements": {"summary": "The valence offsets were compared with published measurements on 103 pairs, whatever face was measured, and the conduction offsets on 40, many of them derived from measured gaps. They were 0.91 and 0.93 eV off (root mean square). Half of the valence offsets were within 0.38 eV, but 19 missed by over 1 eV, and the worst by 3.9 eV. Sorted afterwards, those with a face that is said to be made neutral by a partly filled plane, or with a warning of a field, did no better than predicting no change, and those with a gap of over 6 eV were about 1.2 eV off. The work and the dipole are unchecked. About a fifth of the library was added after this comparison: most of its magnets, ordered alloys and semimetals, every crystal of over 24 atoms, and those with Pr, Nd or a noble gas.", "properties": {"valence offset": {"bar": "missed, with a mean error in a change of 0.92 eV, against a bar of 0.35 and 1.76 for predicting no change", "least_change_taken_as_resolved": "0.95 eV"}, "conduction offset": {"bar": "missed, with a mean error in a change of 0.70 eV, against a bar of 0.35 and 1.42 for predicting no change", "least_change_taken_as_resolved": "0.95 eV"}}}, "known_limit": "Our DFT code often warns that a k-mesh, which is shifted off Γ, lacks the crystal's symmetry. For 107 bulk crystals with that warning, the HSE06 gaps were within 0.1 eV of VASP's. Its effect on the slabs is untested.", "warnings": ["ScAl₃N₄ is a small ordered cell, which stands for a crystal whose mixed atoms are usually disordered. Its gap and band edges may differ from a random one's by a few tenths of an eV.", "Nothing tests how far the two crystals would react in time, or whether this interface could be grown. Other faces, endings or oxygen contents can give very different values."], "caution": "Some of these results are doubtful; see the notes after them.", "substrate": {"formula": "ScAl3N4", "space_group": "Cm", "lattice_lengths_A": [11.554, 3.202, 5.592], "face": "(010)", "cells_in_the_ending": 1, "outer_planes_before_relaxing": "ScAl₃N₄, ScAl₃N₄ at 1.6 Å", "on_the_relaxed_bare_face": "each element's outermost atom lies at a depth of 0.0 Å for Sc, 0.1 Å for N and 0.4 Å for Al", "hse06_gap_eV": 5.04, "r2scan_rvv10_gap_without_spin_orbit_coupling_eV": 4.23, "spin_orbit_coupling_included": false, "bare_ionisation_energy_eV": 6.02, "bare_electron_affinity_eV": 0.98}, "film": {"formula": "Bi2O2Se", "space_group": "I4/mmm", "lattice_lengths_A": [3.884, 3.884, 12.224], "face": "(112)", "cells_in_the_ending": 1, "outer_planes_before_relaxing": "Bi, O₂Se at 0.7 Å, Bi at 1.5 Å, Bi at 2.5 Å", "on_the_relaxed_bare_face": "each element's outermost atom lies at a depth of 0.0 Å for Bi, 0.3 Å for O and 0.4 Å for Se", "note": "The lattice lengths are the unstrained crystal's, and the bare levels the strained film's.", "hse06_gap_eV": 0.86, "r2scan_rvv10_gap_without_spin_orbit_coupling_eV": 0.85, "spin_orbit_coupling_included": true, "bare_ionisation_energy_eV": 5.32, "bare_electron_affinity_eV": 4.47}, "fit": "3 cells of Bi₂O₂Se(112) on 2 of ScAl₃N₄(010), with [1-10] along [001], in 113.1 Å² and 327 atoms; the film is strained by +1.8% and +0.6% in the plane and −0.7% along its normal", "values": {"valence_offset_eV": 0.81, "conduction_offset_eV": -3.37, "work_of_separation_J_per_m2": 1.0, "shortest_distance_across_A": 1.78, "interface_dipole_eV": 0.11, "alignment": "straddling (type I), with the lower conduction edge in Bi₂O₂Se and the higher valence edge in Bi₂O₂Se"}, "standard_errors": {}, "definitions": {"valence_offset_eV": "The film's valence edge less the substrate's.", "conduction_offset_eV": "The film's conduction edge less the substrate's.", "work_of_separation_J_per_m2": "The energy to part the interface into two relaxed slabs, with the film still strained.", "shortest_distance_across_A": "The shortest distance between an atom of the substrate and one of the film.", "interface_dipole_eV": "How far joining raises the film's levels against the substrate's, from where a common vacuum level puts them."}, "search": ["the learned potential PET-MAD, with D3's dispersion, relaxed 32 placings, and has a work of separation of 1.05 J/m² for this one", "ScAl₃N₄ ends, before relaxing and in one cell of its face, in ScAl₃N₄, ScAl₃N₄ at 1.6 Å", "Bi₂O₂Se ends, before relaxing and in one cell of its face, in Bi, O₂Se at 0.7 Å, Bi at 1.5 Å, Bi at 2.5 Å", "ScAl₃N₄'s indices are on its ordered cell's axes, and its (010) is the (11-20) face of its parent wurtzite"], "other_endings": [], "bonding": "shortest distance across 1.78 Å (O–Al, the film's atom first); contacts within 1.17 times their covalent radii and 0.7 Å of both atoms' shortest: O–Al 1.8 per nm² at 1.78–1.84 Å, O–Sc 0.9 per nm² at 2.18 Å, Bi–N 2.7 per nm² at 2.24–2.39 Å, Se–Al 0.9 per nm² at 2.60 Å, Se–Sc 0.9 per nm² at 2.92 Å, Bi–Al 0.9 per nm² at 3.01 Å", "structure": {"cell_A": [[5.592, 0.0, 0.0], [0.001, 20.222, 0.0], [0.0, 0.0, 53.76]], "symbols": "Sc Al Al Al N N N N Sc Al Al Al N N N N Sc Al Al Al N N N N Sc Al Al Al N N N N Sc Al Al Al N N N N Sc Al Al Al N N N N Sc Al Al Al N N N N Sc Al Al Al N N N N Sc Al Al Al N N N N Sc Al Al Al N N N N Sc Al Al Al N N N N Sc Al Al Al N N N N Sc Al Al Al N N N N Sc Al Al Al N N N N Sc Al Al Al N N N N Sc Al Al Al N N N N Sc Al Al Al N N N N Sc Al Al Al N N N N Sc Al Al Al N N N N Sc Al Al Al N N N N Sc Al Al Al N N N N Sc Al Al Al N N N N Sc Al Al Al N N N N Sc Al Al Al N N N N Bi O O Se Bi Bi O O Se Bi Bi O O Se Bi Bi O O Se Bi Bi O O Se Bi Bi O O Se Bi Bi O O Se Bi Bi O O Se Bi Bi O O Se Bi Bi O O Se Bi Bi O O Se Bi Bi O O Se Bi Bi O O Se Bi Bi O O Se Bi Bi O O Se Bi Bi O O Se Bi Bi O O Se Bi Bi O O Se Bi Bi O O Se Bi Bi O O Se Bi Bi O O Se Bi Bi O O Se Bi Bi O O Se Bi Bi O O Se Bi Bi O O Se Bi Bi O O Se Bi Bi O O Se Bi", "substrate_atoms": 192, "positions_from_the_learned_potential_A": [[2.72, 4.99, 6.57], [4.48, 2.71, 7.14], [3.01, 0.13, 7.02], [4.41, 7.66, 7.05], [4.64, 4.47, 6.85], [2.86, 1.93, 6.93], [4.55, 9.41, 6.65], [2.78, 6.93, 6.93], [0.03, 10.06, 8.24], [1.87, 7.6, 8.38], [5.57, 5.1, 8.34], [1.83, 2.55, 8.39], [2.0, 9.51, 8.38], [0.0, 7.06, 8.4], [1.73, 4.41, 8.26], [0.01, 2.03, 8.44], [2.77, 5.04, 9.92], [4.69, 2.62, 10.03], [2.84, 0.04, 9.99], [4.64, 7.6, 10.01], [4.78, 4.52, 9.98], [2.82, 2.01, 9.99], [4.58, 9.48, 9.92], [2.78, 7.12, 10.01], [0.0, 10.11, 11.57], [1.91, 7.68, 11.57], [0.04, 5.11, 11.57], [1.86, 2.54, 11.57], [2.0, 9.58, 11.57], [0.04, 7.07, 11.57], [1.76, 4.41, 11.57], [0.0, 2.08, 11.57], [2.8, 5.05, 13.17], [4.7, 2.63, 13.17], [2.83, 0.05, 13.17], [4.66, 7.6, 13.17], [4.79, 4.53, 13.17], [2.84, 2.01, 13.17], [4.55, 9.47, 13.17], [2.8, 7.13, 13.17], [0.0, 10.11, 14.77], [1.91, 7.68, 14.77], [0.04, 5.11, 14.77], [1.86, 2.54, 14.77], [2.0, 9.58, 14.77], [0.04, 7.07, 14.77], [1.76, 4.41, 14.77], [0.0, 2.08, 14.77], [2.8, 5.05, 16.38], [4.7, 2.63, 16.38], [2.83, 0.05, 16.38], [4.66, 7.6, 16.38], [4.79, 4.53, 16.38], [2.84, 2.01, 16.38], [4.55, 9.47, 16.38], [2.8, 7.13, 16.38], [0.0, 10.11, 17.98], [1.91, 7.68, 17.98], [0.04, 5.11, 17.98], [1.86, 2.54, 17.98], [2.0, 9.58, 17.98], [0.04, 7.07, 17.98], [1.76, 4.41, 17.98], [0.0, 2.08, 17.98], [2.79, 5.05, 19.61], [4.67, 2.62, 19.54], [2.83, 0.03, 19.58], [4.67, 7.61, 19.56], [4.78, 4.53, 19.58], [2.81, 2.01, 19.55], [4.59, 9.48, 19.62], [2.82, 7.12, 19.53], [0.02, 10.11, 21.26], [1.93, 7.67, 21.09], [0.02, 5.1, 21.2], [1.78, 2.54, 21.08], [2.03, 9.57, 21.18], [0.07, 7.06, 21.11], [1.76, 4.41, 21.26], [5.53, 2.05, 21.11], [2.77, 5.03, 22.92], [4.53, 2.57, 22.67], [2.76, 20.21, 22.78], [4.72, 7.58, 22.75], [4.74, 4.47, 22.79], [2.7, 1.94, 22.66], [4.61, 9.45, 22.94], [2.89, 7.09, 22.66], [5.59, 10.14, 24.61], [1.76, 7.76, 23.92], [0.04, 5.12, 24.43], [1.41, 2.48, 23.9], [2.0, 9.53, 24.29], [0.23, 6.91, 24.09], [1.74, 4.16, 24.54], [5.35, 1.89, 24.15], [2.72, 15.1, 6.57], [4.48, 12.82, 7.14], [3.01, 10.24, 7.02], [4.41, 17.77, 7.05], [4.64, 14.58, 6.85], [2.86, 12.04, 6.93], [4.55, 19.52, 6.65], [2.78, 17.04, 6.93], [0.03, 20.17, 8.24], [1.87, 17.71, 8.38], [5.57, 15.21, 8.34], [1.83, 12.66, 8.39], [2.01, 19.63, 8.38], [0.0, 17.17, 8.4], [1.73, 14.52, 8.26], [0.01, 12.14, 8.44], [2.77, 15.15, 9.92], [4.69, 12.73, 10.03], [2.84, 10.15, 9.99], [4.64, 17.71, 10.01], [4.78, 14.63, 9.98], [2.82, 12.12, 9.99], [4.58, 19.59, 9.92], [2.78, 17.23, 10.01], [0.0, 20.22, 11.57], [1.91, 17.79, 11.57], [0.04, 15.22, 11.57], [1.86, 12.66, 11.57], [2.0, 19.69, 11.57], [0.04, 17.18, 11.57], [1.76, 14.53, 11.57], [0.0, 12.19, 11.57], [2.8, 15.17, 13.17], [4.7, 12.74, 13.17], [2.83, 10.16, 13.17], [4.66, 17.71, 13.17], [4.79, 14.64, 13.17], [2.84, 12.12, 13.17], [4.55, 19.58, 13.17], [2.8, 17.25, 13.17], [0.0, 20.22, 14.77], [1.91, 17.79, 14.77], [0.04, 15.22, 14.77], [1.86, 12.66, 14.77], [2.0, 19.69, 14.77], [0.04, 17.18, 14.77], [1.76, 14.53, 14.77], [0.0, 12.19, 14.77], [2.8, 15.17, 16.38], [4.7, 12.74, 16.38], [2.83, 10.16, 16.38], [4.66, 17.71, 16.38], [4.79, 14.64, 16.38], [2.84, 12.12, 16.38], [4.55, 19.58, 16.38], [2.8, 17.25, 16.38], [0.0, 20.22, 17.98], [1.91, 17.79, 17.98], [0.04, 15.22, 17.98], [1.86, 12.66, 17.98], [2.0, 19.69, 17.98], [0.04, 17.18, 17.98], [1.76, 14.53, 17.98], [0.0, 12.19, 17.98], [2.8, 15.14, 19.6], [4.7, 12.73, 19.55], [2.85, 10.17, 19.57], [4.64, 17.72, 19.55], [4.79, 14.63, 19.57], [2.83, 12.12, 19.57], [4.57, 19.59, 19.62], [2.8, 17.22, 19.54], [5.55, 20.19, 21.31], [1.86, 17.75, 21.07], [0.04, 15.18, 21.18], [1.85, 12.64, 21.17], [1.96, 19.65, 21.14], [5.59, 17.15, 21.14], [1.77, 14.52, 21.23], [5.59, 12.17, 21.11], [2.82, 15.05, 22.9], [4.7, 12.68, 22.73], [2.9, 10.2, 22.76], [4.55, 17.68, 22.68], [4.82, 14.58, 22.8], [2.84, 12.12, 22.77], [4.48, 19.52, 22.94], [2.72, 17.16, 22.69], [5.44, 20.18, 24.72], [1.55, 17.89, 23.92], [0.2, 15.15, 24.3], [1.73, 12.64, 24.36], [1.75, 19.64, 24.24], [5.54, 17.04, 24.19], [1.86, 14.47, 24.56], [0.04, 12.01, 24.12], [3.06, 2.46, 47.19], [4.37, 7.49, 46.88], [1.74, 7.49, 46.88], [0.26, 3.86, 46.84], [3.06, 5.85, 46.23], [0.26, 8.01, 45.32], [1.69, 6.19, 44.49], [4.42, 6.2, 44.49], [3.05, 2.85, 44.49], [0.26, 4.55, 43.81], [3.06, 6.8, 42.71], [4.45, 5.08, 41.99], [1.66, 5.08, 41.99], [0.26, 1.71, 41.99], [3.06, 3.37, 41.26], [0.26, 5.67, 40.22], [1.65, 3.95, 39.5], [4.46, 3.95, 39.5], [3.05, 7.31, 39.51], [0.26, 2.24, 38.77], [3.06, 4.53, 37.73], [4.45, 2.82, 37.01], [1.66, 2.82, 37.01], [0.26, 6.18, 37.02], [3.06, 7.85, 36.28], [0.26, 3.4, 35.25], [1.65, 1.68, 34.53], [4.45, 1.68, 34.53], [3.05, 5.05, 34.53], [0.26, 6.71, 33.8], [3.06, 2.27, 32.76], [4.45, 7.29, 32.04], [1.66, 7.29, 32.04], [0.26, 3.92, 32.05], [3.18, 5.54, 31.35], [0.31, 7.85, 30.32], [1.8, 6.29, 29.55], [4.54, 6.16, 29.5], [3.04, 2.88, 29.69], [0.75, 4.17, 28.84], [3.18, 6.77, 27.95], [4.57, 5.02, 25.86], [2.18, 4.94, 27.34], [0.43, 1.75, 27.31], [3.2, 3.51, 26.14], [3.06, 9.2, 47.19], [4.37, 14.23, 46.88], [1.74, 14.23, 46.88], [0.26, 10.6, 46.84], [3.06, 12.59, 46.23], [0.26, 14.75, 45.32], [1.69, 12.94, 44.49], [4.42, 12.94, 44.49], [3.05, 9.59, 44.49], [0.26, 11.29, 43.81], [3.06, 13.54, 42.71], [4.45, 11.82, 41.99], [1.66, 11.82, 41.99], [0.26, 8.45, 41.99], [3.06, 10.11, 41.26], [0.26, 12.41, 40.22], [1.65, 10.69, 39.5], [4.46, 10.69, 39.5], [3.05, 14.05, 39.51], [0.26, 8.98, 38.77], [3.06, 11.27, 37.73], [4.45, 9.56, 37.01], [1.66, 9.56, 37.01], [0.26, 12.92, 37.02], [3.06, 14.59, 36.28], [0.26, 10.14, 35.25], [1.65, 8.42, 34.53], [4.46, 8.42, 34.53], [3.05, 11.79, 34.53], [0.26, 13.46, 33.8], [3.06, 9.01, 32.76], [4.45, 14.03, 32.04], [1.66, 14.03, 32.04], [0.26, 10.66, 32.05], [2.97, 12.35, 31.25], [0.29, 14.56, 30.3], [1.55, 12.86, 29.47], [4.33, 12.96, 29.54], [3.14, 9.52, 29.58], [5.55, 11.13, 28.94], [3.11, 13.38, 27.55], [4.43, 11.72, 27.2], [2.11, 11.94, 26.02], [0.46, 8.73, 27.09], [2.83, 9.99, 26.37], [3.06, 15.94, 47.19], [4.37, 0.75, 46.88], [1.74, 0.75, 46.88], [0.26, 17.34, 46.84], [3.06, 19.33, 46.23], [0.26, 1.26, 45.32], [1.69, 19.68, 44.49], [4.42, 19.68, 44.49], [3.05, 16.33, 44.49], [0.26, 18.03, 43.81], [3.06, 0.06, 42.71], [4.45, 18.56, 41.99], [1.66, 18.56, 41.99], [0.26, 15.19, 41.99], [3.06, 16.85, 41.26], [0.26, 19.15, 40.22], [1.65, 17.43, 39.5], [4.46, 17.43, 39.5], [3.05, 0.57, 39.51], [0.26, 15.72, 38.77], [3.06, 18.02, 37.73], [4.45, 16.3, 37.01], [1.66, 16.3, 37.01], [0.26, 19.66, 37.02], [3.06, 1.11, 36.28], [0.26, 16.88, 35.25], [1.65, 15.17, 34.53], [4.46, 15.17, 34.53], [3.05, 18.53, 34.53], [0.26, 20.2, 33.8], [3.06, 15.75, 32.76], [4.45, 0.55, 32.04], [1.66, 0.55, 32.04], [0.26, 17.4, 32.05], [3.16, 19.07, 31.36], [0.31, 1.01, 30.21], [1.72, 19.62, 29.59], [4.45, 19.62, 29.51], [2.89, 16.17, 29.64], [0.83, 17.8, 28.78], [3.24, 20.21, 27.76], [4.73, 19.09, 26.44], [2.27, 18.33, 27.3], [5.26, 15.22, 26.84], [3.81, 17.28, 25.85]], "relaxed_positions_A": [[2.72, 4.99, 6.57], [4.48, 2.71, 7.14], [3.01, 0.13, 7.02], [4.41, 7.66, 7.05], [4.64, 4.47, 6.85], [2.86, 1.93, 6.93], [4.55, 9.41, 6.65], [2.78, 6.93, 6.93], [0.03, 10.06, 8.24], [1.87, 7.6, 8.38], [5.57, 5.1, 8.34], [1.83, 2.55, 8.39], [2.0, 9.51, 8.38], [0.0, 7.06, 8.4], [1.73, 4.41, 8.26], [0.01, 2.03, 8.44], [2.77, 5.04, 9.92], [4.69, 2.62, 10.03], [2.84, 0.04, 9.99], [4.64, 7.6, 10.01], [4.78, 4.52, 9.98], [2.82, 2.01, 9.99], [4.58, 9.48, 9.92], [2.78, 7.12, 10.01], [0.0, 10.11, 11.57], [1.91, 7.68, 11.57], [0.04, 5.11, 11.57], [1.86, 2.54, 11.57], [2.0, 9.58, 11.57], [0.04, 7.07, 11.57], [1.76, 4.41, 11.57], [0.0, 2.08, 11.57], [2.8, 5.05, 13.17], [4.7, 2.63, 13.17], [2.83, 0.05, 13.17], [4.66, 7.6, 13.17], [4.79, 4.53, 13.17], [2.84, 2.01, 13.17], [4.55, 9.47, 13.17], [2.8, 7.13, 13.17], [0.0, 10.11, 14.77], [1.91, 7.68, 14.77], [0.04, 5.11, 14.77], [1.86, 2.54, 14.77], [2.0, 9.58, 14.77], [0.04, 7.07, 14.77], [1.76, 4.41, 14.77], [0.0, 2.08, 14.77], [2.8, 5.05, 16.38], [4.7, 2.63, 16.38], [2.83, 0.05, 16.38], [4.66, 7.6, 16.38], [4.79, 4.53, 16.38], [2.84, 2.01, 16.38], [4.55, 9.47, 16.38], [2.8, 7.13, 16.38], [0.0, 10.11, 17.98], [1.91, 7.68, 17.98], [0.04, 5.11, 17.98], [1.86, 2.54, 17.98], [2.0, 9.58, 17.98], [0.04, 7.07, 17.98], [1.76, 4.41, 17.98], [0.0, 2.08, 17.98], [2.78, 5.04, 19.62], [4.68, 2.62, 19.54], [2.83, 0.04, 19.58], [4.67, 7.61, 19.56], [4.78, 4.53, 19.58], [2.81, 2.01, 19.55], [4.59, 9.49, 19.63], [2.82, 7.11, 19.54], [0.03, 10.1, 21.29], [1.93, 7.67, 21.09], [0.01, 5.1, 21.21], [1.78, 2.54, 21.08], [2.03, 9.57, 21.19], [0.07, 7.08, 21.12], [1.75, 4.41, 21.27], [5.53, 2.05, 21.11], [2.75, 5.03, 22.94], [4.53, 2.56, 22.67], [2.75, 20.21, 22.78], [4.72, 7.57, 22.76], [4.73, 4.46, 22.8], [2.7, 1.93, 22.66], [4.61, 9.45, 22.97], [2.89, 7.09, 22.67], [5.57, 10.18, 24.65], [1.75, 7.75, 23.93], [0.03, 5.09, 24.45], [1.42, 2.46, 23.9], [1.97, 9.53, 24.29], [0.23, 6.88, 24.08], [1.73, 4.14, 24.56], [5.35, 1.88, 24.14], [2.72, 15.1, 6.57], [4.48, 12.82, 7.14], [3.01, 10.24, 7.02], [4.41, 17.77, 7.05], [4.64, 14.58, 6.85], [2.86, 12.04, 6.93], [4.55, 19.52, 6.65], [2.78, 17.04, 6.93], [0.03, 20.17, 8.24], [1.87, 17.71, 8.38], [5.57, 15.21, 8.34], [1.83, 12.66, 8.39], [2.01, 19.63, 8.38], [0.0, 17.17, 8.4], [1.73, 14.52, 8.26], [0.01, 12.14, 8.44], [2.77, 15.15, 9.92], [4.69, 12.73, 10.03], [2.84, 10.15, 9.99], [4.64, 17.71, 10.01], [4.78, 14.63, 9.98], [2.82, 12.12, 9.99], [4.58, 19.59, 9.92], [2.78, 17.23, 10.01], [0.0, 20.22, 11.57], [1.91, 17.79, 11.57], [0.04, 15.22, 11.57], [1.86, 12.66, 11.57], [2.0, 19.69, 11.57], [0.04, 17.18, 11.57], [1.76, 14.53, 11.57], [0.0, 12.19, 11.57], [2.8, 15.17, 13.17], [4.7, 12.74, 13.17], [2.83, 10.16, 13.17], [4.66, 17.71, 13.17], [4.79, 14.64, 13.17], [2.84, 12.12, 13.17], [4.55, 19.58, 13.17], [2.8, 17.25, 13.17], [0.0, 20.22, 14.77], [1.91, 17.79, 14.77], [0.04, 15.22, 14.77], [1.86, 12.66, 14.77], [2.0, 19.69, 14.77], [0.04, 17.18, 14.77], [1.76, 14.53, 14.77], [0.0, 12.19, 14.77], [2.8, 15.17, 16.38], [4.7, 12.74, 16.38], [2.83, 10.16, 16.38], [4.66, 17.71, 16.38], [4.79, 14.64, 16.38], [2.84, 12.12, 16.38], [4.55, 19.58, 16.38], [2.8, 17.25, 16.38], [0.0, 20.22, 17.98], [1.91, 17.79, 17.98], [0.04, 15.22, 17.98], [1.86, 12.66, 17.98], [2.0, 19.69, 17.98], [0.04, 17.18, 17.98], [1.76, 14.53, 17.98], [0.0, 12.19, 17.98], [2.8, 15.13, 19.6], [4.71, 12.72, 19.56], [2.85, 10.17, 19.58], [4.65, 17.72, 19.56], [4.8, 14.63, 19.58], [2.84, 12.13, 19.57], [4.57, 19.6, 19.63], [2.8, 17.21, 19.54], [5.55, 20.19, 21.33], [1.86, 17.75, 21.09], [0.05, 15.19, 21.19], [1.86, 12.64, 21.18], [1.96, 19.65, 21.13], [5.59, 17.16, 21.15], [1.78, 14.52, 21.24], [5.6, 12.16, 21.11], [2.83, 15.05, 22.91], [4.72, 12.68, 22.72], [2.9, 10.2, 22.77], [4.54, 17.68, 22.7], [4.84, 14.58, 22.81], [2.86, 12.13, 22.77], [4.46, 19.51, 22.95], [2.71, 17.15, 22.71], [5.42, 20.18, 24.73], [1.56, 17.88, 23.96], [0.22, 15.14, 24.32], [1.77, 12.64, 24.36], [1.73, 19.65, 24.23], [5.53, 17.03, 24.23], [1.88, 14.47, 24.57], [0.08, 12.02, 24.1], [3.03, 2.44, 47.24], [4.35, 7.47, 46.92], [1.71, 7.46, 46.92], [0.23, 3.83, 46.89], [3.03, 5.82, 46.28], [0.24, 7.98, 45.36], [1.66, 6.17, 44.54], [4.4, 6.17, 44.53], [3.03, 2.82, 44.54], [0.24, 4.53, 43.85], [3.03, 6.77, 42.75], [4.43, 5.06, 42.03], [1.64, 5.06, 42.03], [0.23, 1.68, 42.04], [3.03, 3.35, 41.3], [0.24, 5.64, 40.26], [1.63, 3.92, 39.55], [4.43, 3.92, 39.55], [3.03, 7.29, 39.55], [0.24, 2.21, 38.82], [3.03, 4.51, 37.78], [4.43, 2.79, 37.06], [1.64, 2.79, 37.06], [0.23, 6.16, 37.06], [3.03, 7.82, 36.33], [0.24, 3.38, 35.29], [1.63, 1.66, 34.57], [4.43, 1.66, 34.57], [3.03, 5.02, 34.58], [0.24, 6.69, 33.84], [3.03, 2.24, 32.8], [4.43, 7.27, 32.08], [1.64, 7.27, 32.08], [0.23, 3.89, 32.09], [3.15, 5.54, 31.37], [0.28, 7.83, 30.38], [1.77, 6.28, 29.58], [4.5, 6.16, 29.55], [2.99, 2.86, 29.71], [0.71, 4.18, 28.82], [3.14, 6.79, 28.0], [4.57, 4.99, 25.88], [2.16, 4.95, 27.36], [0.38, 1.72, 27.35], [3.17, 3.5, 26.16], [3.03, 9.18, 47.24], [4.35, 14.21, 46.92], [1.71, 14.21, 46.92], [0.23, 10.57, 46.89], [3.03, 12.56, 46.28], [0.24, 14.72, 45.36], [1.66, 12.91, 44.54], [4.4, 12.91, 44.53], [3.03, 9.56, 44.54], [0.24, 11.27, 43.85], [3.03, 13.52, 42.75], [4.43, 11.8, 42.03], [1.64, 11.8, 42.03], [0.23, 8.42, 42.04], [3.03, 10.09, 41.3], [0.24, 12.38, 40.26], [1.63, 10.66, 39.55], [4.43, 10.66, 39.55], [3.03, 14.03, 39.55], [0.24, 8.95, 38.82], [3.03, 11.25, 37.78], [4.43, 9.53, 37.06], [1.64, 9.53, 37.06], [0.23, 12.9, 37.06], [3.03, 14.56, 36.33], [0.24, 10.12, 35.29], [1.63, 8.4, 34.57], [4.43, 8.4, 34.57], [3.03, 11.76, 34.58], [0.24, 13.43, 33.84], [3.03, 8.98, 32.8], [4.43, 14.01, 32.08], [1.64, 14.01, 32.08], [0.23, 10.63, 32.09], [2.94, 12.34, 31.27], [0.27, 14.56, 30.35], [1.52, 12.86, 29.54], [4.3, 12.94, 29.56], [3.14, 9.52, 29.61], [5.54, 11.15, 28.96], [3.13, 13.37, 27.55], [4.48, 11.73, 27.18], [2.13, 11.92, 26.01], [0.48, 8.69, 27.12], [2.82, 9.95, 26.34], [3.03, 15.92, 47.24], [4.35, 0.73, 46.92], [1.71, 0.72, 46.92], [0.23, 17.31, 46.89], [3.03, 19.3, 46.28], [0.24, 1.24, 45.36], [1.66, 19.65, 44.54], [4.4, 19.65, 44.53], [3.03, 16.3, 44.54], [0.24, 18.01, 43.85], [3.03, 0.03, 42.75], [4.43, 18.54, 42.03], [1.64, 18.54, 42.03], [0.23, 15.16, 42.04], [3.03, 16.83, 41.3], [0.24, 19.12, 40.26], [1.63, 17.41, 39.55], [4.43, 17.41, 39.55], [3.03, 0.55, 39.55], [0.24, 15.7, 38.82], [3.03, 17.99, 37.78], [4.43, 16.27, 37.06], [1.64, 16.27, 37.06], [0.23, 19.64, 37.06], [3.03, 1.08, 36.33], [0.24, 16.86, 35.29], [1.63, 15.14, 34.57], [4.43, 15.14, 34.57], [3.03, 18.5, 34.58], [0.24, 20.17, 33.84], [3.03, 15.73, 32.8], [4.43, 0.53, 32.08], [1.64, 0.53, 32.08], [0.23, 17.37, 32.09], [3.13, 19.07, 31.39], [0.28, 1.0, 30.26], [1.68, 19.61, 29.62], [4.41, 19.62, 29.54], [2.84, 16.14, 29.66], [0.8, 17.81, 28.78], [3.23, 20.21, 27.78], [4.71, 19.06, 26.47], [2.26, 18.32, 27.33], [5.28, 15.18, 26.86], [3.81, 17.25, 25.86]], "largest_force_eV_per_A": 0.025}, "notes_on_the_results": {"warnings": ["The slab of Bi₂O₂Se carries a field, by which its levels are put 0.15 eV lower at the interface than in its middle. The values are less sure for that.", "The joined cell has rearranged, moving an atom of O in Bi₂O₂Se by 1.2 Å, and another search could end elsewhere.", "The crystals have begun to react or mix, and the values include that. These atoms have lost at least half of their shortest bonds to their own crystal, and are bonded to the other: 1 O of Bi₂O₂Se (from Bi to Al).", "The comparison with measurements had no search of the whole zone, and took every spin–orbit shift from r²SCAN, so it doesn't test how the edges of Bi₂O₂Se are found here."]}, "run_times": ["structure search with the learned potential PET-MAD and D3 (327 atoms): 801 s on 16 vCPUs (AMD EPYC).", "r²SCAN+rVV10 potentials and edges of a bulk crystal in our DFT code, 2 runs (5 to 8 atoms): 4 to 5 s each on 16 vCPUs (AMD EPYC).", "HSE06 band edges of a bulk crystal in our DFT code, 2 runs (5 to 8 atoms): 6 to 8 s each on 16 vCPUs (AMD EPYC).", "r²SCAN+rVV10 relaxation of a slab in our DFT code (327 atoms): 1,471 s on 60 vCPUs (Intel Xeon).", "r²SCAN+rVV10 single point of a slab in our DFT code (327 atoms): 324 s on 60 vCPUs (Intel Xeon).", "r²SCAN+rVV10 relaxation of a slab in our DFT code, 2 runs (135 to 192 atoms): 264 to 356 s each on 16 vCPUs (AMD EPYC).", "r²SCAN+rVV10 single point of a slab in our DFT code, 2 runs (135 to 192 atoms): 163 to 181 s each on 16 vCPUs (AMD EPYC, Intel Xeon).", "HSE06 band edges of ScAl₃N₄, at listed points and over the zone, in our DFT code (8 atoms): 13 s on 16 vCPUs (AMD EPYC).", "HSE06 band edges of Bi₂O₂Se, at listed points and over the zone, in our DFT code (5 atoms): 14 s on 16 vCPUs (AMD EPYC).", "HSE06 band edges of Bi₂O₂Se over the zone, without and with spin–orbit coupling, each started from r²SCAN, in our DFT code (5 atoms): 34 s on 16 vCPUs (Intel Xeon)."]}